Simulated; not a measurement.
{"property": "local vibrational modes of a defect", "host": "diamond", "formula": "C", "defect": "Mg on a site of C paired with an interstitial H", "symbol": "Mg_C–H_i", "charge": "-1", "space_group_of_the_host": "Fd-3m", "series": ["Local modes of an interstitial H paired with another defect, in diamond", "Local modes of Mg_C–H_i in diamond, by charge", "Local modes of Mg_C–H_i(-1) across hosts"], "method": "Every value is calculated by DFT, and not measured, in the plane-wave PAW program VASP 6.6.1, and is in the meta-GGA r²SCAN unless it's under another method's name. The cell has 216 sites, on the lattice of r²SCAN in our DFT code, with one mean-value k-point, a cutoff of 500 eV and the PAW files C_GW_new, H_GW and Mg. Its charge has a uniform background, and its forces no correction for that. Each run began with a rough one in PBEsol, from neutral atoms, whose mismatch in charge can set off a BRMIX warning there. The form and spin that it starts from were the lowest at this charge in HSE06, in a search of many sites, shapes and spins in our DFT code, on an earlier build, in which this charge is stable for some Fermi levels. That leaves out states whose carrier spreads into the host's bands. Such a search misses a lower form in about 4% of cases. r²SCAN relaxed that start, and moved each light atom (H#1 and Mg#2) by ±0.02 Å along three axes. The other force constants began as the perfect supercell's in r²SCAN, with guessed springs for new bonds. Those that a local mode needs were then calculated, by further moves along it, until at least 95% of it lay along calculated moves. That analysis is by our own code. To compare methods, the GGAs PBEsol and RPBE were each set to relax the defect in that cell, and to move it there along the highest of those modes, up to three (only the highest of a degenerate set), allowing for a small change in their shape. All keep that one lattice. Each method's own would change its values. A stretch's anharmonic levels solve Schrödinger's equation on r²SCAN's curve along that mode alone. That leaves out its coupling to bends, rotation and the neighbours' own motion, which matters most for H between two atoms or in a strong hydrogen bond. There is no dispersion term, spin–orbit coupling, temperature or zero-point expansion of the lattice.", "lab_check": "For modes of H, r²SCAN passed a check against 43 measured lines, mostly stretches, in Si, Ge, III–V and II–VI compounds and oxides. Taking the anharmonic fundamental where one is given, it was 3.3% off on average and 12% at worst, and its changes between defects in one host were 15% off, with the right sign in all 61 that were over 3%. Ten of those stretches have only a harmonic value, which was 5% too high on average. With the same anharmonic shifts, HSE06 was about 4% off (mostly too high), PBEsol 6% (mostly too low) and RPBE 3%. For modes of heavier atoms, r²SCAN passed a check against 45 measured lines in semiconductors, with none in an oxide. It found no mode for one. Its harmonic values of the rest were 2.0% off on average and 9% at worst, and its changes between defects in one host were 8% off, with the right sign in 269 of the 270 that were over 3%. HSE06 was about 2% off, and PBEsol and RPBE 3 to 4% too low. Over both H and heavier atoms, 45 isotope shifts were 4.6% off. Most of the measured lines were read in abstracts, reviews and tables, and no mode in a gap of the host's bands was among them.", "known_error": "Most defects' modes in such crystals differ by under 3% between this cell and a smaller one. But among those for which the smaller was given up, as here, they differed by up to 15%, and no cell larger than this one was tried. Harder PAW files at 950 eV changed 115 defects' modes by 0.5% on average and 7% at most. Moving every atom changed three defects' by at most 0.2%. A mode near a band's edge can count as local in one cell and not in another, and one can be missed if it's weakly localised, above all in a gap, or if it lies mostly on a displaced neighbour. Under 1,000 cm⁻¹ HSE06's values, which come from its forces, are now and then rough. ", "definitions": "A local mode here lies outside the perfect crystal's phonon bands (over 1% above their top, or in a gap and 2.5% clear of them), and has at least 30% of its kinetic energy on the light atoms and their neighbours. The defect's other atoms may have modes of their own, which are given apart, and only where they were calculated and lie over 2% above the bands. The point group is that of the atoms within about 3 Å of the defect, to 0.05 Å. Modes that it makes degenerate are given as one, at their mean, since the cell's shape and its k-points can split them, and can lower the point group too. Wavenumbers are harmonic unless they're called anharmonic, and are for each element's commonest isotope. Whether a mode shows in infrared absorption or Raman scattering isn't calculated. A light atom's force constants and own wavenumbers are with every other atom held, along its three principal axes, and aren't lines of a spectrum. Its quartiles are those of the wavenumbers among which its kinetic energy along that axis is shared once all atoms move. Inside the host's bands these are rough, since they rest mostly on the perfect crystal's force constants, and are no sharp lines. A small v is a vacancy.", "notes": ["A smaller cell, of 96 sites, was tried first and given up. A light atom's bond came out 1.9% off the search's.", "In a cell of 96 sites with one k-point its structure, its electrons or its highest mode changed, so the methods aren't compared there, and HSE06 wasn't run.", "Its values may then still depend on the cell's size and the k-points.", "PBEsol has no values, as by our test it relaxed to another structure, or put the unpaired electrons elsewhere."], "structure_in_r²SCAN": {"shape": "One H lies between the sites, with 1 C at 1.03 Å. One Mg lies 0.80 Å from a 4-fold site of C, with 1 H at 1.56 Å and 10 C at 1.78 to 2.51 Å. Those two atoms are 1.56 Å apart.", "point_group": "Cs", "atoms_Å": {"H#1": "0.000 0.000 0.000", "Mg#2": "-0.741 0.741 -1.152", "C#3": "0.684 -0.684 0.349", "C#4": "0.843 1.348 -1.703", "C#5": "-1.349 -0.843 -1.703", "C#6": "-1.327 1.326 0.455", "C#7": "-2.131 0.211 -2.490", "C#8": "-0.212 2.131 -2.490", "C#9": "-2.120 2.120 -0.584", "C#10": "-1.172 1.172 -3.348", "C#11": "-1.170 2.983 -1.536", "C#12": "-2.984 1.170 -1.536", "C#13": "-2.112 -1.542 -0.675", "C#14": "-3.007 -0.613 -3.368", "C#15": "1.541 2.112 -0.675", "C#16": "0.612 3.007 -3.368"}, "largest_force_left_eV/Å": 0.004}, "electrons_in_r²SCAN": {"net_spin_μB": 0, "least_gap_within_one_spin_at_the_k_point_eV": 3.23, "energies_of_other_net_spins_above_it_unrelaxed_eV": {"2 μB": 3.46}}, "top_of_the_host's_phonon_bands_in_r²SCAN": "1349 cm⁻¹, from the force constants of a perfect cell of 216 sites.", "local_modes": [{"r²SCAN_wavenumber_cm⁻¹": 3897, "degeneracy": 1, "lies": "189% above the host's phonon bands", "motion": "It mainly stretches C#3–H#1.", "shares_of_its_kinetic_energy": {"H#1": 0.95, "C#3": 0.05}, "moves_for_a_longest_of_1": {"H#1": "-0.61 0.61 -0.50", "C#3": "0.04 -0.04 0.03"}, "changes_of_bonds_with_those_moves": {"H#1–C#3": 1.05, "H#1–Mg#2": -0.96}, "direction_of_H#1's_move": "5° from a ⟨111⟩ direction", "isotopes_in_r²SCAN": [{"change": "D in place of H at H#1", "wavenumber_cm⁻¹": 2832, "shift_cm⁻¹": -1064.9, "ratio_of_H's_to_D's": 1.376}, {"change": "¹³C in place of ¹²C at C#3", "wavenumber_cm⁻¹": 3890, "shift_cm⁻¹": -7.6}], "anharmonic_in_r²SCAN": {"fundamental_cm⁻¹": "not given, as the stretch pulls on the neighbours too hard for one coordinate to describe it, which makes its harmonic value rough too", "change_in_C#3–H#1_in_Å_and_energy_in_eV": ["-0.241 2.363", "-0.121 0.471", "0.000 0.000", "0.121 0.337", "0.241 1.205", "0.362 2.511"]}, "by_method_cm⁻¹": {"r²SCAN": 3897, "RPBE": 3509}, "methods'_range_as_%_of_their_mean": 10.5}, {"r²SCAN_wavenumber_cm⁻¹": 1397, "degeneracy": 1, "lies": "4% above the host's phonon bands", "motion": "It's mostly a motion of other atoms, with under a tenth of its kinetic energy on H#1 and Mg#2.", "shares_of_its_kinetic_energy": {"C#4": 0.23, "C#5": 0.23, "C#15": 0.13, "C#13": 0.13}, "moves_for_a_longest_of_1": {"Mg#2": "-0.07 0.07 0.14", "C#3": "-0.02 0.02 0.05", "C#4": "0.40 0.66 0.64", "C#5": "-0.65 -0.40 0.64", "C#6": "0.01 -0.01 -0.28", "C#7": "0.09 0.01 -0.17", "C#8": "-0.01 -0.09 -0.17", "C#9": "0.04 -0.04 0.00", "C#10": "-0.14 0.14 -0.07", "C#11": "0.04 -0.01 0.08", "C#12": "0.01 -0.04 0.08", "C#13": "0.43 0.38 -0.47", "C#15": "-0.38 -0.43 -0.48"}, "changes_of_bonds_with_those_moves": {"Mg#2–C#5": 0.46, "Mg#2–C#4": 0.47, "Mg#2–C#6": -0.43, "Mg#2–C#7": 0.11, "Mg#2–C#8": 0.11, "Mg#2–C#9": -0.19, "Mg#2–C#10": 0.22}, "by_method_cm⁻¹": {"r²SCAN": 1397, "RPBE": 1393}, "methods'_range_as_%_of_their_mean": 0.2}, {"r²SCAN_wavenumber_cm⁻¹": 1381, "degeneracy": 1, "lies": "2% above the host's phonon bands", "motion": "It's mostly a motion of other atoms, with under a tenth of its kinetic energy on H#1 and Mg#2.", "shares_of_its_kinetic_energy": {"C#5": 0.27, "C#4": 0.26, "Mg#2": 0.1, "C#13": 0.05, "C#15": 0.05, "C#7": 0.03, "C#8": 0.03}, "moves_for_a_longest_of_1": {"H#1": "0.17 0.17 0.00", "Mg#2": "0.30 0.30 0.00", "C#4": "-1.00 -0.02 0.03", "C#5": "-0.02 -1.00 -0.02", "C#6": "0.19 0.19 0.00", "C#7": "-0.22 0.04 -0.22", "C#8": "0.04 -0.22 0.22", "C#9": "-0.04 -0.04 0.00", "C#10": "0.06 0.06 0.00", "C#11": "0.06 -0.02 -0.01", "C#12": "-0.02 0.06 0.01", "C#13": "0.06 0.35 -0.23", "C#14": "0.08 0.00 0.08", "C#15": "0.35 0.06 0.23", "C#16": "0.00 0.08 -0.08"}, "changes_of_bonds_with_those_moves": {"Mg#2–C#5": 1.27, "Mg#2–C#4": -1.27, "Mg#2–C#7": 0.58, "Mg#2–C#8": -0.57, "Mg#2–C#12": 0.26, "Mg#2–C#11": -0.27}, "isotopes_in_r²SCAN": [{"change": "²⁶Mg in place of ²⁴Mg at Mg#2", "wavenumber_cm⁻¹": 1376, "shift_cm⁻¹": -4.9}], "by_method_cm⁻¹": {"r²SCAN": 1381, "RPBE": 1368}, "methods'_range_as_%_of_their_mean": 0.9}, {"r²SCAN_wavenumber_cm⁻¹": 1374, "degeneracy": 1, "lies": "2% above the host's phonon bands", "motion": "It's mostly a motion of other atoms, with under a tenth of its kinetic energy on H#1 and Mg#2.", "shares_of_its_kinetic_energy": {"C#7": 0.13, "C#8": 0.12, "C#14": 0.1, "C#16": 0.1, "C#9": 0.07, "C#5": 0.03, "C#4": 0.03, "C#10": 0.02}, "moves_for_a_longest_of_1": {"H#1": "0.14 -0.14 -0.59", "Mg#2": "0.09 -0.10 0.07", "C#3": "-0.14 0.14 -0.02", "C#4": "-0.46 0.03 0.17", "C#5": "-0.03 0.47 0.17", "C#6": "0.06 -0.05 -0.26", "C#7": "-0.61 -0.47 -0.64", "C#8": "0.47 0.60 -0.64", "C#9": "-0.46 0.46 0.30", "C#10": "0.04 -0.04 0.40", "C#11": "0.02 -0.36 0.08", "C#12": "0.36 -0.02 0.08", "C#13": "-0.03 -0.16 0.10", "C#14": "0.56 0.37 0.58", "C#15": "0.16 0.03 0.10", "C#16": "-0.37 -0.56 0.57"}, "changes_of_bonds_with_those_moves": {"H#1–C#3": -0.18, "H#1–Mg#2": -0.45, "Mg#2–C#5": -0.49, "Mg#2–C#4": -0.48, "Mg#2–C#6": -0.27, "Mg#2–C#7": 1.06, "Mg#2–C#8": 1.06, "Mg#2–C#9": 0.82, "Mg#2–C#10": -0.3, "Mg#2–C#12": -0.25, "Mg#2–C#11": -0.24, "Mg#2–C#3": -0.32}}], "light_atoms_in_r²SCAN": [{"atom": "H#1", "neighbours_Å": {"C#3": 1.028, "Mg#2": 1.558}, "angle_between_them_°": 152, "principal_axes": [{"axis": "-0.61 0.61 -0.51", "force_constant_eV/Å²": 53.5, "own_wavenumber_cm⁻¹": 3799, "quartiles_cm⁻¹": [3900, 3900, 3900]}, {"axis": "-0.35 0.37 0.86", "force_constant_eV/Å²": 3.33, "own_wavenumber_cm⁻¹": 948, "quartiles_cm⁻¹": [590, 960, 1230]}, {"axis": "0.71 0.70 -0.01", "force_constant_eV/Å²": 3.03, "own_wavenumber_cm⁻¹": 904, "quartiles_cm⁻¹": [650, 900, 1030]}], "harmonic_zero_point_energy_saved_by_D_meV": 98}, {"atom": "Mg#2", "neighbours_Å": {"H#1": 1.558, "C#5": 1.784, "C#4": 1.784, "C#6": 1.808, "C#7": 2.0, "C#8": 2.0, "C#9": 2.031, "C#10": 2.278, "C#12": 2.315, "C#11": 2.315, "C#3": 2.513}, "principal_axes": [{"axis": "0.71 0.71 0.00", "force_constant_eV/Å²": 49.3, "own_wavenumber_cm⁻¹": 748, "quartiles_cm⁻¹": [320, 410, 970]}, {"axis": "-0.34 0.33 0.88", "force_constant_eV/Å²": 43.6, "own_wavenumber_cm⁻¹": 703, "quartiles_cm⁻¹": [340, 420, 870]}, {"axis": "-0.62 0.62 -0.48", "force_constant_eV/Å²": 16.7, "own_wavenumber_cm⁻¹": 436, "quartiles_cm⁻¹": [170, 170, 340]}]}], "bonds_by_method_Å": {"H#1–C#3": {"r²SCAN": 1.028, "RPBE": 1.056}, "Mg#2–H#1": {"r²SCAN": 1.558, "RPBE": 1.539}}, "host_crystal": {"primitive_cell_Å": ["0.0000 1.7799 -1.7799", "-1.7799 -1.7799 0.0000", "0.0000 1.7799 1.7799"], "supercell_matrices": {"216 sites": [[-3, 0, 3], [-3, 0, -3], [-3, -6, -3]]}}, "run_times": ["r²SCAN relaxation, force constants and local modes, in VASP, in the small cell (97 atoms): 4,781 s on 16 vCPUs (AMD EPYC).", "r²SCAN relaxation, force constants and local modes, in VASP, in the main cell (217 atoms): 10,754 s on 16 vCPUs (Intel Xeon).", "r²SCAN relaxation and displacements, in VASP, in the small cell (97 atoms): 2,039 s on 16 vCPUs (Intel Xeon).", "PBEsol relaxation and displacements, in VASP, in the main cell (217 atoms): 2,513 s on 16 vCPUs (Intel Xeon).", "RPBE relaxation and displacements, in VASP, in the main cell (217 atoms): 1,316 s on 16 vCPUs (AMD EPYC).", "r²SCAN single point at another spin, in VASP, in the main cell (217 atoms): 1,493 s on 16 vCPUs (AMD EPYC)."]}